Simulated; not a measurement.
{"material": "Pa-3 RuTe₂(111) on R3m ZrCl₂(0001)", "family": "junctions of semiconductors and insulators", "design": {"substrate": "ZrCl2", "film": "RuTe2", "fit": 1}, "method": "One abrupt interface between two stoichiometric slabs in vacuum, at 0 K, with the film strained to the substrate. Indices are on the axes of each space group's standard setting. Each crystal was relaxed beforehand in r²SCAN+rVV10 in VASP. The learned potential PET-MAD ranked its faces and endings, and with D3 chose the arrangement, and but for magnetic metals and some other magnets set the film's thinning and inner displacements and each slab's far face, which DFT holds as they are. r²SCAN+rVV10 in our DFT code (PAW, 480 eV, dipole correction) relaxed up to 6 Å on each side of the interface, and the same atoms of each slab alone, for up to three pairs of endings. The values are those of the pair with the highest work of separation less the cost of its two cuts, which is the potential's less what the bare slabs gain in DFT. Band edges are those of the unstrained bulk crystals in HSE06, plus any spin–orbit shift from r²SCAN in VASP, lined up by the atoms' potentials in each slab's middle, and followed to the interface along any field there.", "check_against_measurements": {"summary": "The valence offsets were compared with published measurements on 103 pairs, whatever face was measured, and the conduction offsets on 40, many of them derived from measured gaps. They were 0.91 and 0.93 eV off (root mean square). Half of the valence offsets were within 0.38 eV, but 19 missed by over 1 eV, and the worst by 3.9 eV. Sorted afterwards, those with a face that is said to be made neutral by a partly filled plane, or with a warning of a field, did no better than predicting no change, and those with a gap of over 6 eV were about 1.2 eV off. The work and the dipole are unchecked. About a fifth of the library was added after this comparison: most of its magnets, ordered alloys and semimetals, every crystal of over 24 atoms, and those with Pr, Nd or a noble gas.", "properties": {"valence offset": {"bar": "missed, with a mean error in a change of 0.92 eV, against a bar of 0.35 and 1.76 for predicting no change", "least_change_taken_as_resolved": "0.95 eV"}, "conduction offset": {"bar": "missed, with a mean error in a change of 0.70 eV, against a bar of 0.35 and 1.42 for predicting no change", "least_change_taken_as_resolved": "0.95 eV"}}}, "known_limit": "Our DFT code often warns that a k-mesh, which is shifted off Γ, lacks the crystal's symmetry. For 107 bulk crystals with that warning, the HSE06 gaps were within 0.1 eV of VASP's. Its effect on the slabs is untested.", "warnings": ["Nothing tests how far the two crystals would react in time, or whether this interface could be grown. Other faces, endings or oxygen contents can give very different values."], "caution": "Some of these results are doubtful; see the notes after them.", "substrate": {"formula": "ZrCl2", "space_group": "R3m", "lattice_lengths_A": [3.389, 3.389, 19.423], "face": "(0001)", "cells_in_the_ending": 1, "outer_planes_before_relaxing": "Cl, Zr at 1.7 Å", "on_the_relaxed_bare_face": "each element's outermost atom lies at a depth of 0.0 Å for Cl and 1.7 Å for Zr", "hse06_gap_eV": 1.37, "r2scan_rvv10_gap_without_spin_orbit_coupling_eV": 1.02, "spin_orbit_coupling_included": true, "bare_ionisation_energy_eV": 4.35, "bare_electron_affinity_eV": 2.99}, "film": {"formula": "RuTe2", "space_group": "Pa-3", "lattice_lengths_A": [6.417, 6.417, 6.417], "face": "(111)", "cells_in_the_ending": 1, "outer_planes_before_relaxing": "Te₃, Te at 0.9 Å, Ru₄ at 1.4 Å, Te at 1.8 Å", "on_the_relaxed_bare_face": "each element's outermost atom lies at a depth of 0.0 Å for Te and 1.2 Å for Ru", "note": "The lattice lengths are the unstrained crystal's, and the bare levels the strained film's.", "hse06_gap_eV": 0.7, "r2scan_rvv10_gap_without_spin_orbit_coupling_eV": 0.26, "spin_orbit_coupling_included": true, "bare_ionisation_energy_eV": 5.9, "bare_electron_affinity_eV": 5.2}, "fit": "1 cell of RuTe₂(111) on 7 of ZrCl₂(0001), with [1-10] along [41-50], in 69.6 Å² and 156 atoms; the film is strained by −1.2% and −1.2% in the plane and +0.9% along its normal", "values": {"valence_offset_eV": -0.73, "conduction_offset_eV": -1.4, "work_of_separation_J_per_m2": 0.29, "shortest_distance_across_A": 3.57, "interface_dipole_eV": 0.82, "alignment": "a broken gap (type III), with the lower conduction edge in RuTe₂ and the higher valence edge in ZrCl₂"}, "standard_errors": {"valence_offset_eV": 0.2, "conduction_offset_eV": 0.2, "interface_dipole_eV": 0.2}, "definitions": {"valence_offset_eV": "The film's valence edge less the substrate's.", "conduction_offset_eV": "The film's conduction edge less the substrate's.", "work_of_separation_J_per_m2": "The energy to part the interface into two relaxed slabs, with the film still strained.", "shortest_distance_across_A": "The shortest distance between an atom of the substrate and one of the film.", "interface_dipole_eV": "How far joining raises the film's levels against the substrate's, from where a common vacuum level puts them.", "standard_errors": "Rough allowances for tied endings, a field in a slab, charge in r²SCAN's bands or a semimetal's gap on the k-mesh. They aren't statistical, and leave out the method's own error."}, "search": ["the learned potential PET-MAD, with D3's dispersion, relaxed 64 placings of 2 pairs of endings, and has a work of separation of 0.27 J/m² for this one", "ZrCl₂ ends, before relaxing and in one cell of its face, in Cl, Zr at 1.7 Å", "RuTe₂ ends, before relaxing and in one cell of its face, in Te₃, Te at 0.9 Å, Ru₄ at 1.4 Å, Te at 1.8 Å"], "other_endings": ["in the same DFT with RuTe₂ ending in Te, Te₂ at 0.9 Å, Te at 1.9 Å, Ru₄ at 2.3 Å (the cut goes through a plane of Te₃, and leaves it partly filled, with Te), which ranks 0.08 J/m² behind: valence offset −0.72 eV, conduction offset −1.39 eV, dipole +0.66 eV and work of separation 0.25 J/m², with a bare ionisation energy of 5.73 eV for RuTe₂ and Te–Cl nearest across (its joined cell's furthest atom, of Te, moved 1.39 Å; less sure, for charge in r²SCAN's own bands, states deep in a bare slab's gap, a rearranged joined cell and a rearranged bare slab)"], "bonding": "shortest distance across 3.57 Å (Te–Cl, the film's atom first); contacts within 1.17 times their covalent radii and 0.7 Å of both atoms' shortest: none", "structure": {"cell_A": [[-1.694, 8.805, 0.0], [-6.778, -5.87, 0.0], [0.0, 0.0, 60.48]], "symbols": "Cl Zr Cl Cl Zr Cl Cl Zr Cl Cl Zr Cl Cl Zr Cl Cl Zr Cl Cl Zr Cl Cl Zr Cl Cl Zr Cl Cl Zr Cl Cl Zr Cl Cl Zr Cl Cl Zr Cl Cl Zr Cl Cl Zr Cl Cl Zr Cl Cl Zr Cl Cl Zr Cl Cl Zr Cl Cl Zr Cl Cl Zr Cl Cl Zr Cl Cl Zr Cl Cl Zr Cl Cl Zr Cl Cl Zr Cl Cl Zr Cl Cl Zr Cl Te Te Te Te Ru Ru Ru Ru Te Te Te Te Te Te Te Te Ru Ru Ru Ru Te Te Te Te Te Te Te Te Ru Ru Ru Ru Te Te Te Te Te Te Te Te Ru Ru Ru Ru Te Te Te Te Te Te Te Te Ru Ru Ru Ru Te Te Te Te Te Te Te Te Ru Ru Ru Ru Te Te Te Te", "substrate_atoms": 84, "positions_from_the_learned_potential_A": [[-3.39, -1.96, 6.68], [-3.39, 0.0, 8.4], [-3.39, -1.96, 10.11], [-3.39, -0.0, 13.14], [-5.08, -0.98, 14.85], [-5.08, -2.93, 16.57], [-5.08, -0.98, 19.61], [-3.39, -1.96, 21.33], [-5.08, -0.98, 23.04], [-3.38, -1.96, 26.07], [-3.38, -0.01, 27.79], [-3.38, -1.96, 29.51], [-5.08, 0.98, 6.68], [-5.08, 2.93, 8.4], [-5.08, 0.98, 10.11], [-5.08, 2.93, 13.14], [-6.78, 1.96, 14.85], [-6.78, 0.0, 16.57], [-6.78, 1.96, 19.61], [-5.08, 0.98, 21.33], [-6.78, 1.96, 23.04], [-5.07, 0.97, 26.07], [-5.07, 2.93, 27.79], [-5.08, 0.96, 29.5], [-1.69, 0.98, 6.68], [-1.7, 2.93, 8.4], [-1.69, 0.98, 10.11], [-1.69, 2.93, 13.14], [-3.39, 1.96, 14.85], [-3.39, 0.0, 16.57], [-3.39, 1.96, 19.61], [-1.69, 0.98, 21.33], [-3.39, 1.96, 23.04], [-1.68, 0.97, 26.07], [-1.68, 2.93, 27.78], [-1.69, 0.98, 29.49], [-3.39, 3.91, 6.68], [-3.39, 5.87, 8.4], [-3.39, 3.91, 10.11], [-3.39, 5.87, 13.14], [-5.08, 4.89, 14.85], [-5.08, 2.93, 16.57], [-5.08, 4.89, 19.61], [-3.39, 3.91, 21.33], [-5.08, 4.89, 23.04], [-3.38, 3.91, 26.07], [-3.38, 5.87, 27.79], [-3.37, 3.91, 29.49], [-6.78, 3.91, 6.68], [-5.08, -2.93, 8.4], [-6.78, 3.91, 10.11], [-5.08, -2.93, 13.14], [-6.78, -3.91, 14.85], [-8.47, 2.93, 16.57], [-6.78, -3.91, 19.61], [-6.78, 3.91, 21.33], [-6.78, -3.91, 23.04], [-6.76, 3.9, 26.07], [-5.07, -2.94, 27.79], [-6.76, 3.9, 29.5], [-6.78, -1.96, 6.68], [-6.78, 0.0, 8.4], [-6.78, -1.96, 10.11], [-6.78, -0.0, 13.14], [-1.69, 4.89, 14.85], [-1.69, 2.93, 16.57], [-1.69, 4.89, 19.61], [-6.78, -1.96, 21.33], [-1.69, 4.89, 23.04], [-6.76, -1.97, 26.07], [-6.77, -0.01, 27.79], [-6.77, -1.97, 29.49], [-1.69, 6.85, 6.68], [-0.0, 0.0, 8.4], [-1.69, 6.85, 10.11], [-1.69, 8.8, 13.14], [-1.69, -0.98, 14.85], [-3.39, 5.87, 16.57], [-1.69, -0.98, 19.61], [-1.69, 6.85, 21.33], [-1.69, -0.98, 23.04], [-1.68, 6.85, 26.07], [-8.46, 2.93, 27.79], [-1.69, 6.85, 29.51], [-1.34, 5.3, 53.79], [-3.94, 1.98, 53.8], [-6.55, -4.49, 53.8], [-3.38, -2.0, 53.07], [-1.68, 2.89, 52.56], [-5.86, 4.29, 52.47], [-2.5, 7.38, 52.48], [-5.16, -0.07, 52.47], [-6.77, 1.91, 52.0], [-1.3, 0.73, 51.14], [-6.78, -1.57, 51.14], [-3.75, 3.64, 51.14], [-3.89, 0.18, 50.24], [-5.01, -3.53, 50.24], [-2.93, 6.15, 50.24], [-6.77, 1.91, 49.21], [-3.38, -2.0, 48.82], [-7.61, -0.54, 48.82], [-4.23, 2.4, 48.82], [-6.77, -4.94, 48.82], [-1.68, 2.89, 48.37], [-4.62, 4.61, 47.42], [-1.7, -0.52, 47.42], [-5.5, -1.29, 47.42], [-5.52, -4.7, 46.48], [-1.67, 6.29, 46.48], [-4.64, 1.2, 46.48], [-1.68, 2.89, 45.53], [-6.77, 1.91, 45.08], [-2.53, 0.44, 45.08], [-5.92, -2.49, 45.08], [-3.38, 4.84, 45.08], [-3.38, -2.0, 44.63], [-6.32, -0.28, 43.68], [-5.09, 3.39, 43.68], [-0.42, -0.32, 43.68], [-2.13, 5.08, 42.74], [-3.36, 1.4, 42.74], [-6.34, -3.69, 42.74], [-3.38, -2.0, 41.79], [-1.68, 2.89, 41.34], [-5.92, 4.35, 41.34], [-2.53, 7.29, 41.34], [-5.07, -0.05, 41.34], [-6.77, 1.91, 40.89], [-1.24, 0.69, 39.94], [-6.79, -1.5, 39.94], [-3.81, 3.6, 39.94], [-3.83, 0.19, 39.0], [-5.05, -3.49, 39.0], [-2.95, 6.09, 39.0], [-6.77, 1.91, 38.06], [-3.38, -2.0, 37.61], [-7.62, -0.53, 37.62], [-4.23, 2.39, 37.62], [-6.76, -4.94, 37.62], [-1.69, 2.89, 37.22], [-4.57, 4.62, 36.18], [-1.74, -0.47, 36.18], [-5.52, -1.36, 36.19], [-7.15, 4.07, 35.29], [-1.68, 6.36, 35.29], [-4.7, 1.16, 35.29], [-1.68, 2.88, 34.44], [-6.77, 1.9, 33.88], [-2.59, 0.51, 33.96], [-5.95, -2.58, 33.96], [-3.29, 4.85, 33.95], [-3.38, -2.0, 33.3], [-7.12, -0.49, 32.64], [-4.52, 2.8, 32.64], [-0.19, 0.47, 32.64]], "relaxed_positions_A": [[-3.39, -1.96, 6.68], [-3.39, 0.0, 8.4], [-3.39, -1.96, 10.11], [-3.39, 0.0, 13.14], [-5.08, -0.98, 14.85], [-5.08, -2.93, 16.57], [-5.08, -0.98, 19.61], [-3.39, -1.96, 21.33], [-5.08, -0.98, 23.04], [-3.38, -1.96, 26.07], [-3.39, -0.01, 27.78], [-3.38, -1.96, 29.49], [-5.08, 0.98, 6.68], [-5.08, 2.93, 8.4], [-5.08, 0.98, 10.11], [-5.08, 2.93, 13.14], [-6.78, 1.96, 14.85], [-6.78, 0.0, 16.57], [-6.78, 1.96, 19.61], [-5.08, 0.98, 21.33], [-6.78, 1.96, 23.04], [-5.08, 0.97, 26.07], [-5.07, 2.93, 27.78], [-5.08, 0.97, 29.49], [-1.69, 0.98, 6.68], [-1.7, 2.93, 8.4], [-1.69, 0.98, 10.11], [-1.69, 2.93, 13.14], [-3.39, 1.96, 14.85], [-3.39, 0.0, 16.57], [-3.39, 1.96, 19.61], [-1.69, 0.98, 21.33], [-3.39, 1.96, 23.04], [-1.69, 0.97, 26.07], [-1.69, 2.93, 27.78], [-1.7, 0.98, 29.48], [-3.39, 3.91, 6.68], [-3.39, 5.87, 8.4], [-3.39, 3.91, 10.11], [-3.39, 5.87, 13.14], [-5.08, 4.89, 14.85], [-5.08, 2.93, 16.57], [-5.08, 4.89, 19.61], [-3.39, 3.91, 21.33], [-5.08, 4.89, 23.04], [-3.38, 3.91, 26.07], [-3.38, 5.87, 27.78], [-3.37, 3.91, 29.48], [-6.78, 3.91, 6.68], [-5.08, -2.93, 8.4], [-6.78, 3.91, 10.11], [-5.08, -2.93, 13.14], [-6.78, -3.91, 14.85], [-8.47, 2.93, 16.57], [-6.78, -3.91, 19.61], [-6.78, 3.91, 21.33], [-6.78, -3.91, 23.04], [-6.77, 3.91, 26.07], [-5.07, -2.94, 27.78], [-6.76, 3.91, 29.49], [-6.78, -1.96, 6.68], [-6.78, 0.0, 8.4], [-6.78, -1.96, 10.11], [-6.78, 0.0, 13.14], [-1.69, 4.89, 14.85], [-1.69, 2.93, 16.57], [-1.69, 4.89, 19.61], [-6.78, -1.96, 21.33], [-1.69, 4.89, 23.04], [-6.77, -1.96, 26.07], [-6.77, -0.01, 27.78], [-6.77, -1.97, 29.48], [-1.69, 6.85, 6.68], [-0.0, 0.0, 8.4], [-1.69, 6.85, 10.11], [-1.69, 8.8, 13.14], [-1.69, -0.98, 14.85], [-3.39, 5.87, 16.57], [-1.69, -0.98, 19.61], [-1.69, 6.85, 21.33], [-1.69, -0.98, 23.04], [-1.69, 6.84, 26.07], [-8.46, 2.93, 27.78], [-1.69, 6.85, 29.49], [-1.34, 5.3, 53.82], [-3.94, 1.98, 53.83], [-6.55, -4.48, 53.83], [-3.38, -2.0, 53.1], [-1.68, 2.89, 52.59], [-5.86, 4.29, 52.5], [-2.5, 7.38, 52.51], [-5.16, -0.06, 52.5], [-6.77, 1.91, 52.03], [-1.3, 0.73, 51.17], [-6.78, -1.57, 51.17], [-3.75, 3.64, 51.17], [-3.89, 0.18, 50.27], [-5.01, -3.53, 50.27], [-2.93, 6.15, 50.27], [-6.77, 1.91, 49.24], [-3.38, -2.0, 48.85], [-7.61, -0.54, 48.85], [-4.23, 2.4, 48.85], [-6.77, -4.94, 48.85], [-1.69, 2.89, 48.4], [-4.62, 4.61, 47.45], [-1.7, -0.52, 47.45], [-5.5, -1.29, 47.45], [-5.52, -4.7, 46.51], [-1.67, 6.29, 46.51], [-4.64, 1.2, 46.51], [-1.68, 2.89, 45.56], [-6.77, 1.91, 45.11], [-2.53, 0.44, 45.11], [-5.92, -2.49, 45.11], [-3.38, 4.84, 45.11], [-3.38, -2.0, 44.66], [-6.32, -0.28, 43.71], [-5.09, 3.39, 43.71], [-0.42, -0.32, 43.71], [-2.13, 5.08, 42.77], [-3.36, 1.4, 42.77], [-6.34, -3.69, 42.77], [-3.38, -2.0, 41.82], [-1.68, 2.89, 41.37], [-5.92, 4.35, 41.37], [-2.53, 7.29, 41.37], [-5.08, -0.05, 41.37], [-6.77, 1.91, 40.92], [-1.24, 0.69, 39.97], [-6.79, -1.5, 39.97], [-3.81, 3.6, 39.97], [-3.83, 0.19, 39.03], [-5.05, -3.49, 39.03], [-2.95, 6.09, 39.03], [-6.77, 1.91, 38.09], [-3.38, -2.0, 37.62], [-7.61, -0.53, 37.64], [-4.23, 2.4, 37.64], [-6.76, -4.94, 37.64], [-1.69, 2.89, 37.25], [-4.55, 4.63, 36.21], [-1.76, -0.47, 36.21], [-5.52, -1.37, 36.21], [-7.14, 4.07, 35.33], [-1.67, 6.37, 35.33], [-4.7, 1.15, 35.34], [-1.69, 2.88, 34.46], [-6.75, 1.9, 33.88], [-2.61, 0.52, 33.96], [-5.97, -2.61, 33.95], [-3.26, 4.86, 33.95], [-3.38, -2.0, 33.31], [-7.13, -0.49, 32.71], [-4.5, 2.8, 32.7], [-0.19, 0.49, 32.69]], "largest_force_eV_per_A": 0.119}, "notes_on_the_results": {"warnings": ["Alone, the slab of RuTe₂ has states deep in its gap, as a face that isn't fully reconstructed does. Its bare levels, the dipole and the work may therefore be far from a real surface's, and so may the line-up where the crystals hardly bond.", "In r²SCAN's narrower gaps the two crystals' bands overlap, so charge that passes between them may make the offsets too small."]}, "run_times": ["structure search with the learned potential PET-MAD and D3 (156 atoms): 361 s on 16 vCPUs (AMD EPYC).", "r²SCAN+rVV10 potentials and edges of a bulk crystal in our DFT code, 2 runs (3 to 12 atoms): 5 to 9 s each on 16 vCPUs (AMD EPYC).", "HSE06 band edges of a bulk crystal in our DFT code, 2 runs (3 to 12 atoms): 15 to 16 s each on 16 vCPUs (Intel Xeon).", "r²SCAN+rVV10 relaxation of a slab in our DFT code, 5 runs (72 to 156 atoms): 29 to 690 s each on 16 vCPUs (AMD EPYC, Intel Xeon).", "r²SCAN+rVV10 single point of a slab in our DFT code, 2 runs (156 atoms): 141 to 198 s each on 60 vCPUs (AMD EPYC, Intel Xeon).", "r²SCAN+rVV10 single point of a slab in our DFT code, 3 runs (72 to 84 atoms): 114 to 233 s each on 16 vCPUs (AMD EPYC, Intel Xeon)."]}